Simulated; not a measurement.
{"formula": "FrZnCmTe3", "space_group": "Cmcm", "property": "altermagnetism and spin splitting", "method": {"name": "r²SCAN+rVV10", "program": "dft", "known_error": "Its classing of a given order agreed with a second analysis for all 137 antiferromagnets in our tests, so it is as sure as the calculated order and structure."}, "notes": ["The values leave out spin–orbit coupling.", "The remaining notes are on the crystal's structure and ground state.", "Nearly all the compounds of Cm and Fr from which the hull is built are copies of like elements' compounds, so a missing competing phase is likelier than usual.", "The gap in r²SCAN+rVV10 is typically 20 to 30% too narrow, by our tests.", "With spin–orbit coupling a gap in r²SCAN+rVV10 is usually too narrow, so it needn't be nearer the real one than the gap without.", "r²SCAN+rVV10 can choose the wrong magnetic order, or give one to a crystal that really has none."], "caution": "The crystal's structure or ground state is in some doubt; see the notes after the results.", "structure": {"cell": {"a": 4.439, "b": 17.046, "c": 11.816}, "sites": [["Fr", "4c", 0, 0.2579, 0.25], ["Zn", "4c", 0, 0.5408, 0.25], ["Cm", "4a", 0, 0, 0], ["Te", "4c", 0, 0.9443, 0.25], ["Te", "8f", 0, 0.3775, 0.5602]], "relaxed_in": "r²SCAN+rVV10", "starting_structure": "a guess, made by putting other elements into another crystal's structure, with its cell estimated from like compounds, by learned potentials and a fit to DFT's volumes"}, "values": {"is_altermagnet": false, "largest_spin_moment_within_a_sphere_μB": 6.81, "best_other_order_less_best_altermagnet_meV_per_magnetic_atom": -3.9}, "ground_state": {"method": "r²SCAN+rVV10", "program": "dft", "energy_above_hull_meV_per_atom": 0, "magnetic_order": "antiferromagnetic"}, "notes_on_the_results": {"notes": ["In the calculated order, spins are opposed in all of the Cm–Cm pairs at 4.44 Å and in all at 5.91 Å. The real crystal's pattern can be another.", "It isn't an altermagnet, since a translation takes one spin's atoms to the other's, which makes the two spins' bands the same at every k-point. Of the orders that were searched, the best altermagnet lies 3.9 meV per Cm higher. That compares the best order of each sort on the structure and k-points of the search's rougher runs, and so leaves out what each gains by relaxing.", "The remaining notes are on the crystal's structure and ground state.", "The ground state's band edges weren't searched for again with spin–orbit coupling, so its gap with that may be too wide."]}}